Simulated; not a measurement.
{"material": "P-4m2 AlInP₂(001) [zincblende (100)] on Fm-3m BaS(100)", "family": "junctions of semiconductors and insulators", "design": {"substrate": "BaS", "film": "AlInP2", "fit": 1}, "method": "One abrupt interface between two stoichiometric slabs in vacuum, at 0 K, with the film strained to the substrate. Indices are on the axes of each space group's standard setting. Each crystal was relaxed beforehand in r²SCAN+rVV10 in VASP. The learned potential PET-MAD ranked its faces and endings, and with D3 chose the arrangement, and but for magnetic metals and some other magnets set the film's thinning and inner displacements and each slab's far face, which DFT holds as they are. r²SCAN+rVV10 in our DFT code (PAW, 480 eV, dipole correction) relaxed up to 6 Å on each side of the interface, and the same atoms of each slab alone, for up to three pairs of endings. The values are those of the pair with the highest work of separation less the cost of its two cuts, which is the potential's less what the bare slabs gain in DFT. Band edges are those of the unstrained bulk crystals in HSE06, plus any spin–orbit shift from r²SCAN in VASP, lined up by the atoms' potentials in each slab's middle, and followed to the interface along any field there.", "check_against_measurements": {"summary": "The valence offsets were compared with published measurements on 103 pairs, whatever face was measured, and the conduction offsets on 40, many of them derived from measured gaps. They were 0.91 and 0.93 eV off (root mean square). Half of the valence offsets were within 0.38 eV, but 19 missed by over 1 eV, and the worst by 3.9 eV. Sorted afterwards, those with a face that is said to be made neutral by a partly filled plane, or with a warning of a field, did no better than predicting no change, and those with a gap of over 6 eV were about 1.2 eV off. The work and the dipole are unchecked. About a fifth of the library was added after this comparison: most of its magnets, ordered alloys and semimetals, every crystal of over 24 atoms, and those with Pr, Nd or a noble gas.", "properties": {"valence offset": {"bar": "missed, with a mean error in a change of 0.92 eV, against a bar of 0.35 and 1.76 for predicting no change", "least_change_taken_as_resolved": "0.95 eV"}, "conduction offset": {"bar": "missed, with a mean error in a change of 0.70 eV, against a bar of 0.35 and 1.42 for predicting no change", "least_change_taken_as_resolved": "0.95 eV"}}}, "warnings": ["Under this face, AlInP₂'s ordered cell has planes with unlike shares of In and Al, where a random alloy's are alike. So its bare levels and the values belong to this ordering and ending, and needn't be the alloy's.", "AlInP₂ is a small ordered cell, which stands for a crystal whose mixed atoms are usually disordered. Its gap and band edges may differ from a random one's by a few tenths of an eV.", "Nothing tests how far the two crystals would react in time, or whether this interface could be grown. Other faces, endings or oxygen contents can give very different values."], "caution": "Some of these results are doubtful; see the notes after them.", "substrate": {"formula": "BaS", "space_group": "Fm-3m", "lattice_lengths_A": [6.388, 6.388, 6.388], "face": "(100)", "cells_in_the_ending": 1, "outer_planes_before_relaxing": "BaS, BaS at 3.2 Å", "on_the_relaxed_bare_face": "each element's outermost atom lies at a depth of 0.0 Å for Ba and 0.0 Å for S", "hse06_gap_eV": 3.07, "r2scan_rvv10_gap_without_spin_orbit_coupling_eV": 2.5, "spin_orbit_coupling_included": true, "bare_ionisation_energy_eV": 4.93, "bare_electron_affinity_eV": 1.86}, "film": {"formula": "AlInP2", "space_group": "P-4m2", "lattice_lengths_A": [4.0, 4.0, 5.688], "face": "(001)", "cells_in_the_ending": 2, "outer_planes_before_relaxing": "In, P₂ at 1.5 Å, Al₂ at 2.8 Å", "on_the_relaxed_bare_face": "each element's outermost atom lies at a depth of 0.0 Å for In, 0.3 Å for P and 1.7 Å for Al", "note": "The lattice lengths are the unstrained crystal's, and the bare levels the strained film's.", "hse06_gap_eV": 2.19, "r2scan_rvv10_gap_without_spin_orbit_coupling_eV": 1.84, "spin_orbit_coupling_included": true, "bare_ionisation_energy_eV": 5.31, "bare_electron_affinity_eV": 3.13}, "fit": "10 cells of AlInP₂(001) on 8 of BaS(100), with [1-30] along [001], in 163.2 Å² and 256 atoms; the film is strained by +1.0% and +1.0% in the plane and −1.1% along its normal", "values": {"valence_offset_eV": 1.0, "conduction_offset_eV": 0.12, "work_of_separation_J_per_m2": 0.66, "shortest_distance_across_A": 2.54, "interface_dipole_eV": 1.39, "alignment": "between types I and II, as the two conduction edges are nearly level"}, "standard_errors": {}, "definitions": {"valence_offset_eV": "The film's valence edge less the substrate's.", "conduction_offset_eV": "The film's conduction edge less the substrate's.", "work_of_separation_J_per_m2": "The energy to part the interface into two relaxed slabs, with the film still strained.", "shortest_distance_across_A": "The shortest distance between an atom of the substrate and one of the film.", "interface_dipole_eV": "How far joining raises the film's levels against the substrate's, from where a common vacuum level puts them."}, "search": ["the learned potential PET-MAD, with D3's dispersion, relaxed 32 placings, and has a work of separation of 0.68 J/m² for this one", "BaS ends, before relaxing and in one cell of its face, in BaS, BaS at 3.2 Å", "AlInP₂(001) is made neutral by a partly filled outer plane, and ends, before relaxing and in 2 cells of its face, in In, P₂ at 1.5 Å, Al₂ at 2.8 Å", "AlInP₂'s indices are on its ordered cell's axes, and its (001) is the (100) face of its parent zincblende"], "other_endings": [], "bonding": "shortest distance across 2.54 Å (In–S, the film's atom first); contacts within 1.17 times their covalent radii and 0.7 Å of both atoms' shortest: In–S 2.5 per nm² at 2.54–2.56 Å, P–Ba 4.9 per nm² at 3.31–3.71 Å, In–Ba 0.6 per nm² at 3.63 Å", "structure": {"cell_A": [[9.034, 9.034, 0.0], [-9.034, 9.034, 0.0], [0.0, 0.0, 53.76]], "symbols": "Ba S Ba S Ba S Ba S Ba S Ba S Ba S Ba S Ba S Ba S Ba S Ba S Ba S Ba S Ba S Ba S Ba S Ba S Ba S Ba S Ba S Ba S Ba S Ba S Ba S Ba S Ba S Ba S Ba S Ba S Ba S Ba S Ba S Ba S Ba S Ba S Ba S Ba S Ba S Ba S Ba S Ba S Ba S Ba S Ba S Ba S Ba S Ba S In P P Al Al P P In In P P Al Al P P In In P P Al Al P P In In P P Al Al P P In In P P Al Al P P In In P P Al Al P P In In P P Al Al P P In In P P Al Al P P In In P P Al Al P P In In P P Al Al P P In In P P Al Al P P In In P P Al Al P P In In P P Al Al P P In In P P Al Al P P In In P P Al Al P P In In P P Al Al P P In In P P Al Al P P In In P P Al Al P P In In P P Al Al P P In In P P Al Al P P In", "substrate_atoms": 96, "positions_from_the_learned_potential_A": [[-2.26, 6.78, 7.37], [-4.51, 4.52, 7.37], [-4.51, 4.52, 10.51], [-2.26, 6.78, 10.5], [-2.26, 6.78, 13.71], [-4.52, 4.52, 13.71], [-4.52, 4.52, 16.91], [-2.26, 6.78, 16.91], [-2.27, 6.8, 20.05], [4.52, 13.55, 20.06], [4.52, 13.55, 23.22], [-2.33, 6.96, 23.07], [-2.26, 11.29, 7.37], [-4.51, 9.04, 7.37], [-4.51, 9.04, 10.51], [-2.26, 11.3, 10.5], [-2.26, 11.29, 13.71], [-4.52, 9.03, 13.71], [-4.52, 9.03, 16.91], [-2.26, 11.29, 16.91], [-2.3, 11.27, 20.14], [-4.6, 9.07, 20.07], [-4.76, 8.82, 23.21], [-2.5, 11.15, 23.35], [-6.77, 11.29, 7.37], [-9.03, 9.04, 7.37], [0.0, 0.0, 10.51], [2.26, 2.26, 10.5], [2.26, 2.26, 13.71], [0.0, 0.0, 13.71], [0.0, 0.0, 16.91], [2.26, 2.26, 16.91], [2.22, 2.31, 20.15], [-0.0, 18.07, 20.14], [0.0, 18.06, 23.34], [2.07, 2.29, 23.39], [2.26, 6.78, 7.37], [0.0, 4.52, 7.37], [0.0, 4.52, 10.51], [2.26, 6.78, 10.5], [2.26, 6.78, 13.71], [0.0, 4.52, 13.71], [0.0, 4.52, 16.91], [2.26, 6.78, 16.91], [2.3, 6.8, 20.14], [0.04, 4.6, 20.19], [-0.28, 4.78, 23.52], [2.5, 6.93, 23.36], [2.26, 11.29, 7.37], [0.0, 9.04, 7.37], [0.0, 9.04, 10.51], [2.26, 11.3, 10.5], [2.26, 11.29, 13.71], [0.0, 9.03, 13.71], [0.0, 9.03, 16.91], [2.26, 11.29, 16.91], [2.27, 11.26, 20.05], [-0.0, 9.03, 20.15], [-0.0, 9.03, 23.38], [2.34, 11.1, 23.07], [-6.77, 6.78, 7.37], [0.0, 13.55, 7.37], [0.0, 13.56, 10.51], [-6.77, 6.78, 10.5], [2.26, 15.81, 13.71], [0.0, 13.55, 13.71], [0.0, 13.55, 16.91], [2.26, 15.81, 16.91], [2.21, 15.75, 20.06], [-0.04, 13.46, 20.18], [0.29, 13.27, 23.54], [2.2, 15.63, 23.07], [-2.26, 15.81, 7.37], [-4.51, 13.55, 7.37], [4.52, 4.52, 10.51], [6.78, 6.78, 10.5], [-2.26, 15.81, 13.71], [4.52, 4.52, 13.71], [4.52, 4.52, 16.91], [-2.26, 15.81, 16.91], [-2.21, 15.75, 20.15], [4.52, 4.52, 20.26], [4.51, 4.51, 23.7], [-2.07, 15.77, 23.39], [-2.26, 2.26, 7.37], [4.52, 9.04, 7.37], [4.52, 9.04, 10.51], [-2.26, 2.26, 10.5], [6.78, 11.29, 13.71], [4.52, 9.03, 13.71], [4.52, 9.03, 16.91], [6.78, 11.29, 16.91], [-2.21, 2.31, 20.05], [4.6, 9.0, 20.07], [4.76, 9.24, 23.21], [-2.2, 2.43, 23.06], [-0.92, 6.34, 46.39], [-7.39, 10.25, 46.11], [0.14, 4.23, 46.11], [-1.82, 3.62, 44.77], [9.02, 9.04, 44.77], [-0.93, 1.81, 43.46], [2.72, 3.63, 43.46], [-0.91, 6.33, 41.93], [0.89, 2.72, 41.93], [-7.24, 9.95, 40.4], [-0.01, 4.53, 40.4], [-1.82, 3.62, 39.12], [-0.01, 0.01, 39.12], [-0.91, 1.82, 37.84], [2.7, 3.62, 37.84], [-0.91, 6.33, 36.31], [0.89, 2.72, 36.31], [-7.24, 9.95, 34.78], [-0.01, 4.53, 34.78], [-1.82, 3.62, 33.49], [-0.01, 0.01, 33.49], [-0.91, 1.82, 32.21], [2.7, 3.62, 32.21], [-0.91, 6.32, 30.66], [0.93, 2.67, 30.7], [-7.2, 9.94, 29.14], [0.0, 4.46, 29.2], [-1.69, 3.58, 27.78], [-0.01, 0.02, 27.85], [-0.98, 1.68, 26.42], [3.05, 3.85, 26.67], [1.28, 2.44, 25.83], [4.5, 4.53, 46.39], [-1.97, 8.44, 46.11], [-3.48, 11.46, 46.11], [-5.43, 10.85, 44.77], [-3.62, 7.23, 44.77], [-4.54, 9.04, 43.46], [-0.89, 10.86, 43.46], [4.51, 4.53, 41.93], [-2.72, 9.95, 41.93], [-1.82, 8.14, 40.4], [-3.62, 11.75, 40.4], [-5.43, 10.85, 39.12], [-3.62, 7.24, 39.12], [-4.53, 9.04, 37.84], [-0.91, 10.85, 37.84], [4.51, 4.53, 36.31], [-2.72, 9.95, 36.31], [-1.82, 8.14, 34.78], [-3.62, 11.75, 34.78], [-5.43, 10.85, 33.49], [-3.62, 7.24, 33.49], [-4.53, 9.04, 32.21], [-0.91, 10.85, 32.21], [4.51, 4.53, 30.67], [-2.71, 9.93, 30.73], [-1.8, 8.18, 29.18], [-3.55, 11.74, 29.21], [-5.35, 10.9, 27.92], [-3.5, 7.34, 27.77], [-4.65, 9.06, 26.49], [-0.51, 11.04, 26.58], [-2.68, 10.33, 25.76], [6.31, 9.95, 46.39], [-0.16, 13.86, 46.11], [7.36, 7.84, 46.11], [5.41, 7.24, 44.77], [-1.82, 12.65, 44.77], [-2.73, 14.46, 43.46], [0.91, 16.28, 43.46], [6.31, 9.95, 41.93], [-0.91, 15.37, 41.93], [-0.01, 13.56, 40.4], [7.22, 8.14, 40.4], [5.41, 7.24, 39.12], [-1.82, 12.66, 39.12], [-2.72, 14.46, 37.84], [0.89, 16.27, 37.84], [6.31, 9.95, 36.31], [-0.91, 15.37, 36.31], [-0.01, 13.56, 34.78], [7.22, 8.14, 34.78], [5.41, 7.24, 33.49], [-1.82, 12.66, 33.49], [-2.72, 14.46, 32.21], [0.89, 16.27, 32.21], [6.3, 9.97, 30.66], [-0.95, 15.43, 30.71], [-0.02, 13.64, 29.2], [7.19, 8.16, 29.14], [5.34, 7.2, 27.92], [-1.76, 12.66, 27.92], [-3.07, 14.25, 26.68], [0.96, 16.42, 26.42], [-1.3, 15.64, 25.83], [-6.34, 8.14, 46.39], [5.26, 12.06, 46.11], [-5.28, 6.04, 46.11], [1.8, 14.46, 44.77], [3.6, 10.85, 44.77], [2.69, 12.65, 43.46], [-2.7, 5.44, 43.46], [-6.33, 8.14, 41.93], [-4.53, 4.53, 41.93], [5.41, 11.75, 40.4], [-5.43, 6.33, 40.4], [1.8, 14.46, 39.12], [3.6, 10.85, 39.12], [2.7, 12.66, 37.84], [-2.72, 5.43, 37.84], [-6.33, 8.14, 36.31], [-4.53, 4.53, 36.31], [5.41, 11.75, 34.78], [-5.43, 6.33, 34.78], [1.8, 14.46, 33.49], [3.6, 10.85, 33.49], [2.7, 12.66, 32.21], [-2.72, 5.43, 32.21], [-6.32, 8.13, 30.66], [-4.53, 4.53, 30.65], [5.39, 11.75, 29.02], [-5.4, 6.34, 29.02], [1.67, 14.52, 27.78], [3.49, 10.76, 27.77], [2.37, 12.57, 26.47], [-2.38, 5.53, 26.47], [-4.53, 4.54, 26.83], [0.89, 11.76, 46.39], [3.45, 6.64, 46.11], [1.94, 9.65, 46.11], [-0.01, 9.04, 44.77], [1.8, 5.43, 44.77], [0.88, 7.23, 43.46], [4.53, 9.05, 43.46], [0.89, 11.75, 41.93], [2.7, 8.14, 41.93], [3.6, 6.33, 40.4], [1.8, 9.95, 40.4], [-0.01, 9.04, 39.12], [1.8, 5.43, 39.12], [0.89, 7.24, 37.84], [4.51, 9.04, 37.84], [0.89, 11.75, 36.31], [2.7, 8.14, 36.31], [3.6, 6.33, 34.78], [1.8, 9.95, 34.78], [-0.01, 9.04, 33.49], [1.8, 5.43, 33.49], [0.89, 7.24, 32.21], [4.51, 9.04, 32.21], [0.89, 11.77, 30.66], [2.69, 8.16, 30.73], [3.53, 6.36, 29.21], [1.79, 9.92, 29.18], [-0.0, 9.05, 27.87], [1.74, 5.44, 27.92], [0.5, 7.07, 26.58], [4.64, 9.03, 26.49], [2.67, 7.74, 25.76]], "relaxed_positions_A": [[-2.26, 6.78, 7.37], [-4.51, 4.52, 7.37], [-4.51, 4.52, 10.51], [-2.26, 6.78, 10.5], [-2.26, 6.78, 13.71], [-4.52, 4.52, 13.71], [-4.52, 4.52, 16.91], [-2.26, 6.78, 16.91], [-2.28, 6.8, 20.05], [4.52, 13.55, 20.07], [4.52, 13.55, 23.23], [-2.34, 6.98, 23.08], [-2.26, 11.29, 7.37], [-4.51, 9.04, 7.37], [-4.51, 9.04, 10.51], [-2.26, 11.3, 10.5], [-2.26, 11.29, 13.71], [-4.52, 9.03, 13.71], [-4.52, 9.03, 16.91], [-2.26, 11.29, 16.91], [-2.3, 11.27, 20.13], [-4.6, 9.07, 20.07], [-4.77, 8.83, 23.2], [-2.5, 11.16, 23.35], [-6.77, 11.29, 7.37], [-9.03, 9.04, 7.37], [0.0, 0.0, 10.51], [2.26, 2.26, 10.5], [2.26, 2.26, 13.71], [0.0, 0.0, 13.71], [0.0, 0.0, 16.91], [2.26, 2.26, 16.91], [2.22, 2.31, 20.13], [0.0, 18.07, 20.13], [0.0, 18.07, 23.31], [2.08, 2.29, 23.37], [2.26, 6.78, 7.37], [0.0, 4.52, 7.37], [0.0, 4.52, 10.51], [2.26, 6.78, 10.5], [2.26, 6.78, 13.71], [0.0, 4.52, 13.71], [0.0, 4.52, 16.91], [2.26, 6.78, 16.91], [2.3, 6.8, 20.13], [0.04, 4.61, 20.2], [-0.27, 4.78, 23.52], [2.5, 6.92, 23.35], [2.26, 11.29, 7.37], [0.0, 9.04, 7.37], [0.0, 9.04, 10.51], [2.26, 11.3, 10.5], [2.26, 11.29, 13.71], [0.0, 9.03, 13.71], [0.0, 9.03, 16.91], [2.26, 11.29, 16.91], [2.28, 11.26, 20.05], [-0.0, 9.03, 20.15], [-0.0, 9.03, 23.35], [2.33, 11.09, 23.09], [-6.77, 6.78, 7.37], [0.0, 13.55, 7.37], [0.0, 13.56, 10.51], [-6.77, 6.78, 10.5], [2.26, 15.81, 13.71], [0.0, 13.55, 13.71], [0.0, 13.55, 16.91], [2.26, 15.81, 16.91], [2.2, 15.75, 20.04], [-0.04, 13.46, 20.2], [0.27, 13.28, 23.53], [2.19, 15.63, 23.06], [-2.26, 15.81, 7.37], [-4.51, 13.55, 7.37], [4.52, 4.52, 10.51], [6.78, 6.78, 10.5], [-2.26, 15.81, 13.71], [4.52, 4.52, 13.71], [4.52, 4.52, 16.91], [-2.26, 15.81, 16.91], [-2.22, 15.75, 20.13], [4.52, 4.52, 20.26], [4.51, 4.52, 23.69], [-2.09, 15.78, 23.36], [-2.26, 2.26, 7.37], [4.52, 9.04, 7.37], [4.52, 9.04, 10.51], [-2.26, 2.26, 10.5], [6.78, 11.29, 13.71], [4.52, 9.03, 13.71], [4.52, 9.03, 16.91], [6.78, 11.29, 16.91], [-2.2, 2.31, 20.04], [4.6, 9.0, 20.07], [4.77, 9.24, 23.2], [-2.19, 2.43, 23.06], [-0.92, 6.34, 46.41], [-7.39, 10.25, 46.13], [0.14, 4.23, 46.13], [-1.82, 3.62, 44.79], [9.02, 9.04, 44.79], [-0.93, 1.81, 43.48], [2.72, 3.63, 43.48], [-0.91, 6.34, 41.95], [0.9, 2.72, 41.95], [-7.24, 9.95, 40.42], [-0.01, 4.53, 40.42], [-1.82, 3.63, 39.14], [-0.01, 0.01, 39.14], [-0.91, 1.82, 37.86], [2.7, 3.63, 37.86], [-0.91, 6.34, 36.33], [0.9, 2.72, 36.33], [-7.24, 9.95, 34.79], [-0.01, 4.53, 34.79], [-1.82, 3.63, 33.51], [-0.01, 0.01, 33.51], [-0.91, 1.82, 32.23], [2.7, 3.63, 32.23], [-0.91, 6.32, 30.68], [0.93, 2.68, 30.71], [-7.2, 9.94, 29.15], [-0.01, 4.46, 29.21], [-1.69, 3.58, 27.78], [-0.01, 0.01, 27.87], [-0.99, 1.66, 26.43], [3.03, 3.83, 26.68], [1.28, 2.4, 25.79], [4.5, 4.53, 46.41], [-1.97, 8.45, 46.13], [-3.48, 11.46, 46.13], [-5.43, 10.85, 44.79], [-3.62, 7.24, 44.79], [-4.54, 9.04, 43.48], [-0.89, 10.86, 43.48], [4.51, 4.53, 41.95], [-2.72, 9.95, 41.95], [-1.82, 8.14, 40.42], [-3.62, 11.76, 40.42], [-5.43, 10.85, 39.14], [-3.62, 7.24, 39.14], [-4.53, 9.05, 37.86], [-0.91, 10.85, 37.86], [4.51, 4.53, 36.33], [-2.72, 9.95, 36.33], [-1.82, 8.14, 34.79], [-3.62, 11.76, 34.79], [-5.43, 10.85, 33.51], [-3.62, 7.24, 33.51], [-4.53, 9.05, 32.23], [-0.91, 10.85, 32.23], [4.51, 4.53, 30.7], [-2.71, 9.94, 30.73], [-1.8, 8.17, 29.2], [-3.55, 11.75, 29.22], [-5.35, 10.9, 27.93], [-3.5, 7.33, 27.78], [-4.66, 9.06, 26.5], [-0.52, 11.02, 26.6], [-2.68, 10.32, 25.74], [6.31, 9.95, 46.41], [-0.16, 13.87, 46.13], [7.36, 7.85, 46.13], [5.41, 7.24, 44.79], [-1.82, 12.66, 44.79], [-2.73, 14.46, 43.48], [0.91, 16.28, 43.48], [6.32, 9.95, 41.95], [-0.91, 15.37, 41.95], [-0.01, 13.56, 40.42], [7.22, 8.14, 40.42], [5.41, 7.24, 39.14], [-1.82, 12.66, 39.14], [-2.72, 14.47, 37.86], [0.9, 16.27, 37.86], [6.32, 9.95, 36.33], [-0.91, 15.37, 36.33], [-0.01, 13.56, 34.79], [7.22, 8.14, 34.79], [5.41, 7.24, 33.51], [-1.82, 12.66, 33.51], [-2.72, 14.47, 32.23], [0.9, 16.27, 32.23], [6.3, 9.96, 30.68], [-0.94, 15.42, 30.71], [-0.01, 13.63, 29.21], [7.18, 8.16, 29.15], [5.33, 7.2, 27.93], [-1.75, 12.67, 27.93], [-3.04, 14.26, 26.68], [0.97, 16.43, 26.43], [-1.29, 15.68, 25.79], [-6.34, 8.15, 46.41], [5.26, 12.06, 46.13], [-5.28, 6.04, 46.13], [1.8, 14.47, 44.79], [3.6, 10.85, 44.79], [2.69, 12.65, 43.48], [-2.7, 5.44, 43.48], [-6.33, 8.14, 41.95], [-4.53, 4.53, 41.95], [5.41, 11.76, 40.42], [-5.43, 6.34, 40.42], [1.8, 14.47, 39.14], [3.61, 10.85, 39.14], [2.7, 12.66, 37.86], [-2.72, 5.43, 37.86], [-6.33, 8.14, 36.33], [-4.53, 4.53, 36.33], [5.41, 11.76, 34.79], [-5.43, 6.34, 34.79], [1.8, 14.47, 33.51], [3.61, 10.85, 33.51], [2.7, 12.66, 32.23], [-2.72, 5.43, 32.23], [-6.32, 8.13, 30.68], [-4.52, 4.53, 30.65], [5.39, 11.74, 29.03], [-5.41, 6.35, 29.03], [1.67, 14.52, 27.78], [3.49, 10.76, 27.78], [2.37, 12.56, 26.48], [-2.39, 5.54, 26.48], [-4.53, 4.53, 26.86], [0.89, 11.76, 46.41], [3.45, 6.64, 46.13], [1.94, 9.65, 46.13], [-0.01, 9.05, 44.79], [1.8, 5.43, 44.79], [0.88, 7.23, 43.48], [4.53, 9.05, 43.48], [0.9, 11.76, 41.95], [2.7, 8.14, 41.95], [3.61, 6.34, 40.42], [1.8, 9.95, 40.42], [-0.01, 9.05, 39.14], [1.8, 5.43, 39.14], [0.9, 7.24, 37.86], [4.51, 9.05, 37.86], [0.9, 11.76, 36.33], [2.7, 8.14, 36.33], [3.61, 6.34, 34.79], [1.8, 9.95, 34.79], [-0.01, 9.05, 33.51], [1.8, 5.43, 33.51], [0.9, 7.24, 32.23], [4.51, 9.05, 32.23], [0.89, 11.77, 30.68], [2.7, 8.16, 30.73], [3.54, 6.34, 29.22], [1.79, 9.92, 29.2], [-0.01, 9.05, 27.89], [1.73, 5.43, 27.93], [0.51, 7.07, 26.6], [4.64, 9.03, 26.5], [2.67, 7.76, 25.74]], "largest_force_eV_per_A": 0.051}, "notes_on_the_results": {"known_limit": "Our DFT code often warns that a k-mesh, which is shifted off Γ, lacks the crystal's symmetry. For 107 bulk crystals with that warning, the HSE06 gaps were within 0.1 eV of VASP's. Its effect on the slabs is untested. ", "warnings": ["AlInP₂'s bare levels, and so the dipole, are those of its partly filled plane, and may be far from a real surface's. So may the line-up, where the crystals hardly bond.", "The joined cell has rearranged, moving an atom of In in AlInP₂ by 1.8 Å, and another search could end elsewhere."]}, "run_times": ["structure search with the learned potential PET-MAD and D3 (256 atoms): 459 s on 16 vCPUs (AMD EPYC).", "r²SCAN+rVV10 potentials and edges of a bulk crystal in our DFT code, 2 runs (2 to 4 atoms): 5 s each on 16 vCPUs (AMD EPYC).", "HSE06 band edges of a bulk crystal in our DFT code, 2 runs (2 to 4 atoms): 7 to 8 s each on 16 vCPUs (AMD EPYC).", "r²SCAN+rVV10 relaxation of a slab in our DFT code, 3 runs (96 to 256 atoms): 58 to 406 s each on 16 vCPUs (AMD EPYC, Intel Xeon).", "r²SCAN+rVV10 single point of a slab in our DFT code, 3 runs (96 to 256 atoms): 95 to 369 s each on 16 vCPUs (AMD EPYC, Intel Xeon)."]}